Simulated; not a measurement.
{"formula": "RbCmSe4", "space_group": "P4/nbm", "property": "altermagnetism and spin splitting", "method": {"name": "r²SCAN+rVV10", "program": "dft", "known_error": "Its classing of a given order agreed with a second analysis for all 137 antiferromagnets in our tests, so it is as sure as the calculated order and structure."}, "notes": ["In the calculated order, spins are opposed in all of the Cm–Cm pairs at 4.47 Å and in none at 6.32 Å. The real crystal's pattern can be another.", "The values leave out spin–orbit coupling.", "The remaining notes are on the crystal's structure and ground state.", "Nearly all the compounds of Cm from which the hull is built are copies of like elements' compounds, so a missing competing phase is likelier than usual.", "r²SCAN+rVV10 can choose the wrong magnetic order, or give one to a crystal that really has none."], "caution": "The crystal's structure or ground state is in some doubt; see the notes after the results.", "values": {"is_altermagnet": false, "largest_spin_moment_within_a_sphere_μB": 6.8}, "structure": {"origin_choice": 2, "cell": {"a": 6.319, "c": 8.538}, "sites": [["Rb", "2a", 0.25, 0.25, 0], ["Cm", "2b", 0.25, 0.25, 0.5], ["Se", "8m", 0.1157, 0.8843, 0.2955]], "relaxed_in": "r²SCAN+rVV10", "starting_structure": "a guess, made by putting other elements into another crystal's structure, with its cell estimated from like compounds, by learned potentials and a fit to DFT's volumes"}, "ground_state": {"method": "r²SCAN+rVV10", "program": "dft", "energy_above_hull_meV_per_atom": 0, "magnetic_order": "antiferromagnetic"}, "notes_on_the_results": {"notes": ["It isn't an altermagnet, since an inversion takes one spin's atoms to the other's, which makes the two spins' bands the same at every k-point. None of the orders that were searched is one.", "The remaining notes are on the crystal's structure and ground state.", "At its size, the gap in r²SCAN+rVV10 is typically 20 to 40% too narrow, by our tests, and can be under half the real one."]}}